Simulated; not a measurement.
{"formula": "Mg3CrN3", "space_group": "Cmcm", "property": "lattice thermal conductivity", "of": {"temperature_K": 300}, "method": {"name": "harmonic phonons by finite displacements in r²SCAN", "program": "Our DFT code for the forces and phonopy 4.13 for the interpolation, with our own scripts for the force constants and sums", "known_error": "In our tests of r²SCAN, 11 of 136 crystals with a measured structure had an imaginary mode, and in 7 crystals whose lowest mode was at 20i to 73i cm⁻¹, VASP's lay within 9 cm⁻¹ of it."}, "notes": ["The remaining notes are on the crystal's structure and ground state.", "r²SCAN can choose the wrong magnetic order, or give one to a crystal that really has none."], "caution": "Some of these results are doubtful; see the notes after them.", "structure": {"cell": {"a": 7.782, "b": 9.558, "c": 4.365}, "sites": [["Mg", "4c", 0, 0.1046, 0.25], ["Mg", "8g", 0.2251, 0.387, 0.25], ["Cr", "4c", 0, 0.6875, 0.25], ["N", "4c", 0, 0.8793, 0.25], ["N", "8g", 0.2066, 0.6167, 0.25]], "relaxed_in": "r²SCAN", "starting_structure": "a guess, made by putting other elements into another crystal's structure, and relaxing or resizing it with learned potentials"}, "values": {"conductivity_W_per_m_K": null}, "ground_state": {"method": "r²SCAN", "program": "our DFT code", "energy_above_hull_meV_per_atom": 88, "magnetic_order": "antiferromagnetic"}, "notes_on_the_results": {"notes": ["Those differ slightly, which adds to the error of any difference between the runs, and can by itself fail a check.", "No conductivity was calculated, since the Boltzmann equation needs every phonon to be real.", "There are imaginary modes at 1 of the 6 wavevectors that were calculated. The lowest calculated mode is 38i cm⁻¹ at Γ. It has 65% of its kinetic energy on Mg and 28% on N. Mg moves furthest. So the crystal would distort at 0 K, unless zero-point motion prevents it. Heat can make such a structure stable, which harmonic phonons can't show.", "The remaining notes are on the crystal's structure and ground state.", "Learned potentials relaxed some other structures of this formula and put them higher, and DFT didn't calculate them, so one may still be lower.", "Without a U, the gap in r²SCAN of a compound with moments on an open d shell can be several times too narrow."]}, "run_times": {"this_property": ["Our DFT code, r²SCAN single point, 59 runs (spin-polarised): from 32 s (28 atoms, 192 k-points) to 4.9 min (56 atoms, 96 k-points) on 16 vCPUs (Intel Xeon), summing to 1.9 h.", "Our DFT code, PBEsol+U single point, 2 runs (28 atoms, 36 k-points, spin-polarised): 15 to 16 s each on 4 vCPUs (Intel Xeon).", "Our DFT code, PBEsol+U single point (28 atoms, 126 k-points, spin-polarised): 23 s on 16 vCPUs (Intel Xeon).", "Our DFT code, PBEsol+U search for the lowest filling of the orbitals (28 atoms, 8 k-points, spin-polarised, light settings): 64 s on 4 vCPUs (Intel Xeon).", "Our DFT code, PBEsol+U relaxation (28 atoms, 60 k-points, spin-polarised, 7 steps): 14 s on 16 vCPUs (Intel Xeon).", "Our DFT code, PBEsol+U single point with band energies, 2 runs (28 atoms, 126 k-points, spin-polarised): 17 s (bands at 19 k-points) and 39 s (bands at 68 k-points) on 16 vCPUs (Intel Xeon).", "Our DFT code, PBEsol+U DFPT permittivity and Born charges with their ground state (28 atoms, 72 k-points, 192-point k-mesh for the field's response in a reduced basis, spin-polarised): 14 min on 16 vCPUs (Intel Xeon).", "Our DFT code, PBEsol+U DFPT permittivity and Born charges with their ground state (28 atoms, 270 k-points, further k-points of its own for the field's response, spin-polarised): 3.2 min on 16 vCPUs (Intel Xeon).", "phonopy, phonon spectrum and thermal properties from given force constants (14 atoms): 4 s on 4 vCPUs (AMD EPYC).", "phonopy, phonon density of states from given force constants (14 atoms): 2 s on 4 vCPUs (AMD EPYC).", "Together these used 35 vCPU-hours."]}}